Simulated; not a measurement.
{"series": "The midpoint of the slip by 1/2[1 -1 1] on (1 1 0) in bcc W(1−x)V(x)", "what_changes": "the composition", "about": "These values are gathered from the members' own records, and the series may have further members that aren't given here. A pair of members is compared in the methods that have both. The methods disagree on it if two put it in opposite orders, each by more than any stated margin, and it's otherwise too close to tell if one is within that margin. Signs are counted likewise. A percentage is null where the mean size is within the margin. Agreement between methods doesn't show that they're right.", "quantities": [{"quantity": "the fault's energy, in mJ/m²", "methods_and_checks": ["r²SCAN relaxed a member in the DFT code, with plane waves and PAW, and any other functional is a single point on that structure, scaled to its own volume but for HSE06 and TASK. The energy of slip hasn't been checked against measurements."], "members": [{"member": "x = 0", "r2SCAN": 1951.0, "PBEsol": 1829.0, "RPBE": 1709.0}, {"member": "x = 0.25", "note": "Its 3 quasirandom cells span 6.0 mJ/m².", "r2SCAN": 1843.0, "PBEsol": 1806.0, "RPBE": 1655.0}, {"member": "x = 0.5", "note": "Its 3 quasirandom cells span 4.7 mJ/m².", "r2SCAN": 1334.0, "PBEsol": 1361.0, "RPBE": 1219.0}], "agreement": {"margin": 3.0, "all methods": {"on_each_member's_sign": {"agree": 3, "disagree": 0}, "on_each_pair's_order": {"agree": 3, "disagree": 0}}, "PBEsol against r2SCAN": {"on_each_member's_sign": {"agree": 3, "disagree": 0}, "on_each_pair's_order": {"agree": 3, "disagree": 0}, "mean_difference": -44.0, "mean_absolute_difference_as_percent_of_the_mean_size": 3.6, "mean_absolute_difference_in_changes_between_members_as_percent_of_their_mean_size": 24.1}, "RPBE against r2SCAN": {"on_each_member's_sign": {"agree": 3, "disagree": 0}, "on_each_pair's_order": {"agree": 3, "disagree": 0}, "mean_difference": -182.0, "mean_absolute_difference_as_percent_of_the_mean_size": 10.6, "mean_absolute_difference_in_changes_between_members_as_percent_of_their_mean_size": 20.6}}}]}